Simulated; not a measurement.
{"formula": "Fr2TcBr6", "space_group": "Fm-3m", "property": "magnetic ground state among collinear orders", "method": {"name": "r²SCAN+rVV10", "program": "dft", "known_error": "On insulators without a U in our tests, it told rightly whether a magnet has a net moment or is an antiferromagnet in 124 of 135, missed measured ordered moments by 0.4 μB on average, and gave an order to 9 of 22 that really have none."}, "notes": ["The moments are spins alone, and a site's is that within a sphere whose radius is about 0.4 of its atom's shortest bond. That holds only a third to three quarters of a 4d or 5d ion's spin.", "The values with spin–orbit coupling rest on a further run, with no atom moved and the spins started along c. All the others leave it out.", "Nearly all the compounds of Fr from which the hull is built are copies of like elements' compounds, so a missing competing phase is likelier than usual.", "Without a U, the gap in r²SCAN+rVV10 of a compound with moments on an open d shell can be several times too narrow."], "caution": "Some of these results are doubtful; see the notes after them.", "values": {"magnetic_order": "antiferromagnetic", "kind_of_order_is_decided_in_this_method": true, "net_moment_μB_per_formula_unit": 0.0, "site_moments_μB": {"Tc": [2.21, -2.21], "Br": [0.03, -0.03]}, "with_spin_orbit": {"sizes_of_spin_moments_μB": {"Tc": 2.2}}, "without_it_on_the_same_k_points": {"sizes_of_spin_moments_μB": {"Tc": 2.21}}, "list_of_orders": [{"order": "the ground state's order (spins opposed in 2/3 of the Tc–Tc pairs at 7.61 Å)", "energy_meV_per_magnetic_atom": -6.8}, {"order": "spins opposed in half of the Tc–Tc pairs at 7.61 Å", "energy_meV_per_magnetic_atom": -5.1}, {"order": "parallel spins", "energy_meV_per_magnetic_atom": 0}, {"order": "no moments", "energy_meV_per_magnetic_atom": 1573}]}, "structure": {"cell": {"a": 10.757}, "sites": [["Fr", "8c", 0.25, 0.25, 0.25], ["Tc", "4a", 0, 0, 0], ["Br", "24e", 0.235, 0, 0]], "relaxed_in": "r²SCAN+rVV10", "starting_structure": "a guess, made by putting other elements into another crystal's structure, with its cell estimated from like compounds, by learned potentials and a fit to DFT's volumes"}, "ground_state": {"method": "r²SCAN+rVV10", "program": "dft", "energy_above_hull_meV_per_atom": 0}, "notes_on_the_results": {"notes": ["By their coarse meshes of k-points, the list's energies can be several meV off.", "Spins are opposed in 2/3 of the Tc–Tc pairs at 7.61 Å and in none at 10.76 Å. The spins form alternating (100) layers, 5.4 Å apart. With its spins parallel, the net moment is 3.00 μB per formula unit, which counts the spin outside the spheres too.", "This is the lowest state found from four collinear starts. The list's distances and energies, per Tc, are from rougher runs with fewer k-points, on the structure relaxed from parallel spins. With the full k-points, and relaxed only where that promised a gain, this state lies 6.7 meV per Tc below parallel spins. Relaxing this order promised next to no gain, so its structure is the one to which the parallel start relaxed. In the list, the state at +1573 is a metal."]}}